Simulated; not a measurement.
{"series": "Reactions of Ir(acac)(CO) in the gas: oxidative addition", "what_changes": "the other molecule", "about": "These values are gathered from the members' own records, and the series may have further members that aren't given here. A pair of members is compared in the methods that have both. The methods disagree on it if two put it in opposite orders, each by more than any stated margin, and it's otherwise too close to tell if one is within that margin. Signs are counted likewise. A percentage is null where the mean size is within the margin. Agreement between methods doesn't show that they're right.", "quantities": [{"quantity": "the reaction's enthalpy at 298 K, in kJ/mol", "methods_and_checks": ["Single points in def2-TZVPD in PySCF, on ωB97X-D3(BJ) structures (or in a few cases ωB97X-V's) that the learned potential OrbMol-v2 proposed, with harmonic thermal terms. Each is one reaction of free molecules in the gas, which was listed by rule, and the pair may react faster in another way. Against measurements on small molecules, ωB97M-V missed three of our five marks. Its reaction enthalpies are off by 7 kJ/mol on average (8%) in 27 cases with no transition metal, which passed, and by 20 (24%) in 14 with one, which missed. Its 16 rates of abstraction are off threefold on average, which passed. Its 12 other rates are off twentyfold, and their changes between like cases by 106%, which missed. The worst are its only two of transition metals: Ti(NMe2)4 with NH3 is ten million times too slow, for no known reason, and Fe(CO)4 with H2, which changes spin, 20,000 times too fast. Its 20 activation energies are off by 7 kJ/mol (42%), which missed. In that order CCSD(T), which lacks that Ti case, is off by 6%, 16%, elevenfold, eightfold and 21%. Four more cases have no calculated rate. Nearly all the rates are of silanes and germanes, and none is of Mo, W, Ru, Rh or Ir, nor of an exchange between centres, a silylation, an addition to an oxo or a transfer of O."], "members": [{"member": "Ir(acac)(CO) + CH3CH2I → Ir(C2H5)(acac)I(CO) (acac is acetylacetonate, C5H7O2)", "note": "Its own record has doubts.", "ωB97M-V": -236.3, "PW6B95-D3(BJ)": -231.3, "PBE0-D3(BJ)": -239.7, "r²SCAN-D4": -246.9}, {"member": "Ir(acac)(CO) + CH3OH → IrH(CH3O)(acac)(CO) (acac is acetylacetonate, C5H7O2)", "note": "Its own record has doubts.", "ωB97M-V": -120.4, "PW6B95-D3(BJ)": -112.5, "PBE0-D3(BJ)": -121.0, "r²SCAN-D4": -141.6}, {"member": "Ir(acac)(CO) + CH4 → IrH(acac)(CH3)(CO) (acac is acetylacetonate, C5H7O2)", "note": "Its own record has doubts.", "ωB97M-V": -117.1, "PW6B95-D3(BJ)": -105.5, "PBE0-D3(BJ)": -120.4, "r²SCAN-D4": -124.9}, {"member": "Ir(acac)(CO) + Cl2 → Ir(acac)Cl2(CO) (acac is acetylacetonate, C5H7O2)", "ωB97M-V": -321.8, "PW6B95-D3(BJ)": -314.1, "PBE0-D3(BJ)": -325.8, "r²SCAN-D4": -343.1}, {"member": "Ir(acac)(CO) + GeH4 → IrH(GeH3)(acac)(CO) (acac is acetylacetonate, C5H7O2)", "note": "Its own record has doubts.", "ωB97M-V": -234.1, "PW6B95-D3(BJ)": -228.7, "PBE0-D3(BJ)": -241.5, "r²SCAN-D4": -243.9}, {"member": "Ir(acac)(CO) + H2 → IrH2(acac)(CO) (acac is acetylacetonate, C5H7O2)", "note": "Its own record has doubts.", "ωB97M-V": -193.2, "PW6B95-D3(BJ)": -180.3, "PBE0-D3(BJ)": -196.4, "r²SCAN-D4": -197.8}, {"member": "Ir(acac)(CO) + H2O → IrH(acac)(OH)(CO) (acac is acetylacetonate, C5H7O2)", "note": "Its own record has doubts.", "ωB97M-V": -117.1, "PW6B95-D3(BJ)": -107.7, "PBE0-D3(BJ)": -114.7, "r²SCAN-D4": -131.6}, {"member": "Ir(acac)(CO) + H2S → IrH(acac)(SH)(CO) (acac is acetylacetonate, C5H7O2)", "note": "Its own record has doubts.", "ωB97M-V": -200.1, "PW6B95-D3(BJ)": -194.7, "PBE0-D3(BJ)": -207.0, "r²SCAN-D4": -214.2}, {"member": "Ir(acac)(CO) + HBr → IrH(acac)Br(CO) (acac is acetylacetonate, C5H7O2)", "note": "Its own record has doubts.", "ωB97M-V": -222.6, "PW6B95-D3(BJ)": -214.8, "PBE0-D3(BJ)": -224.5, "r²SCAN-D4": -229.0}, {"member": "Ir(acac)(CO) + HCl → IrH(acac)Cl(CO) (acac is acetylacetonate, C5H7O2)", "note": "Its own record has doubts.", "ωB97M-V": -202.8, "PW6B95-D3(BJ)": -194.4, "PBE0-D3(BJ)": -203.4, "r²SCAN-D4": -210.2}, {"member": "Ir(acac)(CO) + HI → IrH(acac)I(CO) (acac is acetylacetonate, C5H7O2)", "note": "Its own record has doubts.", "ωB97M-V": -236.5, "PW6B95-D3(BJ)": -230.7, "PBE0-D3(BJ)": -241.4, "r²SCAN-D4": -244.1}, {"member": "Ir(acac)(CO) + N2H4 → Ir(acac)(NH2)2(CO) (acac is acetylacetonate, C5H7O2)", "note": "Its own record has doubts.", "ωB97M-V": -212.5, "PW6B95-D3(BJ)": -206.2, "PBE0-D3(BJ)": -212.1, "r²SCAN-D4": -242.1}, {"member": "Ir(acac)(CO) + NH3 → IrH(acac)(NH2)(CO) (acac is acetylacetonate, C5H7O2)", "note": "Its own record has doubts.", "ωB97M-V": -129.3, "PW6B95-D3(BJ)": -119.9, "PBE0-D3(BJ)": -131.0, "r²SCAN-D4": -144.0}, {"member": "Ir(acac)(CO) + PH3 → IrH(acac)(PH2)(CO) (acac is acetylacetonate, C5H7O2)", "note": "Its own record has doubts.", "ωB97M-V": -200.3, "PW6B95-D3(BJ)": -195.9, "PBE0-D3(BJ)": -211.5, "r²SCAN-D4": -216.7}, {"member": "Ir(acac)(CO) + Si2H6 → Ir(SiH3)2(acac)(CO) (acac is acetylacetonate, C5H7O2)", "ωB97M-V": -291.9, "PW6B95-D3(BJ)": -282.8, "PBE0-D3(BJ)": -291.0, "r²SCAN-D4": -295.2}, {"member": "Ir(acac)(CO) + SiH2Cl2 → Ir(SiH2Cl)(acac)Cl(CO) (acac is acetylacetonate, C5H7O2)", "note": "Its own record has doubts.", "ωB97M-V": -193.4, "PW6B95-D3(BJ)": -188.6, "PBE0-D3(BJ)": -198.2, "r²SCAN-D4": -199.9}, {"member": "Ir(acac)(CO) + SiH2Cl2 → IrH(SiHCl2)(acac)(CO) (acac is acetylacetonate, C5H7O2)", "note": "Its own record has doubts.", "ωB97M-V": -269.8, "PW6B95-D3(BJ)": -261.1, "PBE0-D3(BJ)": -275.8, "r²SCAN-D4": -278.5}, {"member": "Ir(acac)(CO) + SiH4 → IrH(SiH3)(acac)(CO) (acac is acetylacetonate, C5H7O2)", "note": "Its own record has doubts.", "ωB97M-V": -245.0, "PW6B95-D3(BJ)": -238.1, "PBE0-D3(BJ)": -252.8, "r²SCAN-D4": -255.3}], "agreement": {"margin": 4.0, "all methods": {"on_each_member's_sign": {"agree": 18, "disagree": 0}, "on_each_pair's_order": {"agree": 138, "disagree": 2, "too_close_to_tell": 13}}, "PW6B95-D3(BJ) against ωB97M-V": {"on_each_member's_sign": {"agree": 18, "disagree": 0}, "on_each_pair's_order": {"agree": 143, "disagree": 0, "too_close_to_tell": 10}, "mean_difference": 7.61, "mean_absolute_difference_as_percent_of_the_mean_size": 3.7, "mean_absolute_difference_in_changes_between_members_as_percent_of_their_mean_size": 4.0}, "PBE0-D3(BJ) against ωB97M-V": {"on_each_member's_sign": {"agree": 18, "disagree": 0}, "on_each_pair's_order": {"agree": 142, "disagree": 0, "too_close_to_tell": 11}, "mean_difference": -3.56, "mean_absolute_difference_as_percent_of_the_mean_size": 1.9, "mean_absolute_difference_in_changes_between_members_as_percent_of_their_mean_size": 6.1}, "r²SCAN-D4 against ωB97M-V": {"on_each_member's_sign": {"agree": 18, "disagree": 0}, "on_each_pair's_order": {"agree": 139, "disagree": 1, "too_close_to_tell": 13}, "mean_difference": -11.9, "mean_absolute_difference_as_percent_of_the_mean_size": 5.7, "mean_absolute_difference_in_changes_between_members_as_percent_of_their_mean_size": 11.2}}}, {"quantity": "the enthalpy of the fastest path's highest saddle over the free reactants at 298 K, in kJ/mol", "methods_and_checks": ["Single points in def2-TZVPD in PySCF, on ωB97X-D3(BJ) structures (or in a few cases ωB97X-V's) that the learned potential OrbMol-v2 proposed, with harmonic thermal terms. Each is one reaction of free molecules in the gas, which was listed by rule, and the pair may react faster in another way. Against measurements on small molecules, ωB97M-V missed three of our five marks. Its reaction enthalpies are off by 7 kJ/mol on average (8%) in 27 cases with no transition metal, which passed, and by 20 (24%) in 14 with one, which missed. Its 16 rates of abstraction are off threefold on average, which passed. Its 12 other rates are off twentyfold, and their changes between like cases by 106%, which missed. The worst are its only two of transition metals: Ti(NMe2)4 with NH3 is ten million times too slow, for no known reason, and Fe(CO)4 with H2, which changes spin, 20,000 times too fast. Its 20 activation energies are off by 7 kJ/mol (42%), which missed. In that order CCSD(T), which lacks that Ti case, is off by 6%, 16%, elevenfold, eightfold and 21%. Four more cases have no calculated rate. Nearly all the rates are of silanes and germanes, and none is of Mo, W, Ru, Rh or Ir, nor of an exchange between centres, a silylation, an addition to an oxo or a transfer of O."], "members": [{"member": "Ir(acac)(CO) + CH3CH2I → Ir(C2H5)(acac)I(CO) (acac is acetylacetonate, C5H7O2)", "note": "Its own record has doubts.", "ωB97M-V": -51.0, "PW6B95-D3(BJ)": -59.6, "PBE0-D3(BJ)": -63.9, "r²SCAN-D4": -70.1}, {"member": "Ir(acac)(CO) + CH3OH → IrH(CH3O)(acac)(CO) (acac is acetylacetonate, C5H7O2)", "note": "Its own record has doubts.", "ωB97M-V": -48.1, "PW6B95-D3(BJ)": -45.9, "PBE0-D3(BJ)": -55.6, "r²SCAN-D4": -76.4}, {"member": "Ir(acac)(CO) + CH4 → IrH(acac)(CH3)(CO) (acac is acetylacetonate, C5H7O2)", "note": "Its own record has doubts.", "ωB97M-V": -83.6, "PW6B95-D3(BJ)": -76.9, "PBE0-D3(BJ)": -91.7, "r²SCAN-D4": -92.7}, {"member": "Ir(acac)(CO) + H2O → IrH(acac)(OH)(CO) (acac is acetylacetonate, C5H7O2)", "note": "Its own record has doubts.", "ωB97M-V": -46.4, "PW6B95-D3(BJ)": -44.3, "PBE0-D3(BJ)": -52.9, "r²SCAN-D4": -70.2}, {"member": "Ir(acac)(CO) + N2H4 → Ir(acac)(NH2)2(CO) (acac is acetylacetonate, C5H7O2)", "note": "Its own record has doubts.", "ωB97M-V": 11.8, "PW6B95-D3(BJ)": 2.7, "PBE0-D3(BJ)": -0.8, "r²SCAN-D4": -35.3}, {"member": "Ir(acac)(CO) + NH3 → IrH(acac)(NH2)(CO) (acac is acetylacetonate, C5H7O2)", "note": "Its own record has doubts.", "ωB97M-V": -63.8, "PW6B95-D3(BJ)": -60.3, "PBE0-D3(BJ)": -72.6, "r²SCAN-D4": -82.8}], "agreement": {"margin": 4.0, "all methods": {"on_each_member's_sign": {"agree": 5, "disagree": 1}, "on_each_pair's_order": {"agree": 11, "disagree": 1, "too_close_to_tell": 3}}, "PW6B95-D3(BJ) against ωB97M-V": {"on_each_member's_sign": {"agree": 5, "disagree": 0, "too_close_to_tell": 1}, "on_each_pair's_order": {"agree": 12, "disagree": 0, "too_close_to_tell": 3}, "mean_difference": -0.533, "mean_absolute_difference_as_percent_of_the_mean_size": 10.6, "mean_absolute_difference_in_changes_between_members_as_percent_of_their_mean_size": 21.7}, "PBE0-D3(BJ) against ωB97M-V": {"on_each_member's_sign": {"agree": 5, "disagree": 0, "too_close_to_tell": 1}, "on_each_pair's_order": {"agree": 13, "disagree": 0, "too_close_to_tell": 2}, "mean_difference": -9.4, "mean_absolute_difference_as_percent_of_the_mean_size": 18.5, "mean_absolute_difference_in_changes_between_members_as_percent_of_their_mean_size": 9.0}, "r²SCAN-D4 against ωB97M-V": {"on_each_member's_sign": {"agree": 5, "disagree": 1}, "on_each_pair's_order": {"agree": 12, "disagree": 0, "too_close_to_tell": 3}, "mean_difference": -24.4, "mean_absolute_difference_as_percent_of_the_mean_size": 48.0, "mean_absolute_difference_in_changes_between_members_as_percent_of_their_mean_size": 41.8}}}]}